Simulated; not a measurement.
{"formula": "Zr3C2O", "space_group": "C2/m", "property": "Bader charges", "method": {"name": "r²SCAN, with Bader's analysis of the density", "program": "our DFT code", "known_error": "In our tests on over 100 crystals, our DFT code's and VASP's mean charges of an element differed by 0.01 e in the median, and by about 0.3 e at most, in perchlorates, where our DFT code's match a calculation with all the electrons."}, "notes": ["A Bader charge is not an oxidation state: in a salt it's usually smaller, and in an alloy it also counts how the atoms share the space.", "Our own script averages the atoms' charges, and gives any maximum of the density on a bond between two like atoms of a non-metal or metalloid to those atoms.", "Electrons between the atoms, as in an electride, count as an atom's unless the density has a maximum there."], "structure": {"cell": {"a": 5.722, "b": 9.909, "c": 5.741, "beta": 109.5}, "sites": [["Zr", "4i", 0.2619, 0, 0.7567], ["Zr", "8j", 0.2491, 0.3382, 0.7628], ["C", "2a", 0, 0, 0], ["C", "2d", 0, 0.5, 0.5], ["C", "4g", 0, 0.334, 0], ["O", "4h", 0, 0.1661, 0.5]], "relaxed_in": "r²SCAN", "starting_structure": "a guess, made by putting other elements into another crystal's structure, and relaxing or resizing it with learned potentials"}, "values": {"mean_charges_e": {"Zr": 1.95, "C": -2.17, "O": -1.5}, "mean_basin_volumes_Å3": {"Zr": 11.9, "C": 14.4, "O": 12.3}}, "ground_state": {"method": "r²SCAN", "program": "our DFT code", "energy_above_hull_meV_per_atom": 0, "magnetic_order": "none"}, "run_times": {"this_property": ["Our DFT code, r²SCAN single point with Bader charges (12 atoms, 576 k-points): 12 s on 16 vCPUs (AMD EPYC)."]}}